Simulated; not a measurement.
{"title": "Electromigration barriers: the La interstitial in Al2La", "crystal": {"formula": "Al2La", "structure": "C15", "space group": "Fd-3m (227)", "r²SCAN conventional cell's edges in Å, and its angles": [8.134, 8.134, 8.134, 90.0, 90.0, 90.0]}, "method": "Plane-wave PAW DFT in our DFT code, in a periodic cell of 96 sites, at the perfect crystal's lattice at 0 K, with no spin–orbit coupling or zero-point energy. The learned potential PET-MAD proposed the starting structures, and gives none of the values. Structures and vibrations are r²SCAN's, without spin, with 0.25 eV of Gaussian smearing and k-points about 0.22 Å⁻¹ apart. Energies are single points on an interpolated mesh that is three times as fine, extrapolated from 0.15 eV of smearing to none, each with a search for lower electronic and magnetic states at 0.39 Å⁻¹. PBEsol and RPBE take those structures, scaled to their own volumes of the crystal. The smooth cutoff's middle is 360 eV in r²SCAN and 360 eV in the others. Each energy is corrected to zero pressure, by r²SCAN's stress and bulk modulus. The vibrations of the saddle of hop 1, the saddle of hop 2, the saddle of hop 4, the saddle of hop 5 and the saddle of hop 6 were run separately, in 24 minutes on an H100, and aren't among its listed runs.", "lab_check": "This method missed its lab check. The main method differed from the measured values of 12 energies of vacancies' formation and migration by 12% on average; 5 elements' activation energies of self-diffusion by 3% on average; 5 elements' diffusion coefficients at high temperatures by a factor of 6.9 on average (all too low); 7 tracers' activation energies in compounds by 27% on average (5 too high); and 4 tracers' diffusion coefficients in compounds by a factor of 110 on average (all too low). Those are in Al, Co, Cu, Mo, MoSi2, Ni2Si, Ni3Al, NiAl, TiAl and W, and we found no firm value for Ru, Rh or Ir. Only the compounds' tracers were outside our limits. Compounds were taken as exactly stoichiometric, though a slight excess of one element can move their energies by more than these misses.", "our_tests": "In r²SCAN, in five or six crystals of high symmetry, cells of over twice the size moved 24 single defects' formation energies by 2% on average (0.13 eV at most), and 10 vacancies' barriers by 2% (0.08 eV). One of those cells' 9 searches for an interstitial missed its lowest form, by 0.2 eV. Denser k-points moved such energies by under 1% on average, and prefactors by up to threefold. A second search, on another potential, repeated 20 of 20 defects' barriers, and VASP's single points differed on 13 by under 1% on average (0.04 eV at most). A search can still miss a lower form or route. ", "about": "As this defect travels it carries 1 La atom with it. A migration barrier is the highest saddle of the lowest route found on which the defect advances without end, over the lowest form that has the same atoms, which needn't lie on that route. How much it carries depends on its number too, so the activation energy adds its formation energy, with atoms taken from or given to the bulk. That is an effective energy at 300 °C, with the chemical potentials that the bulk's single defects set at the exact composition. Rates are from classical harmonic transition-state theory, with the forms in equilibrium with each other, and are poor for barriers under about 0.15 eV. All methods use r²SCAN's vibrations of all the free atoms, in which any mode under 1.0 THz counts as that, but for a saddle's unstable one. Diffusion is that of a walk on the listed hops. A hop with no prefactor of its own takes that of r²SCAN's limiting one, and a form with no vibrations of its own takes the entropy of r²SCAN's lowest. The walk's count of parallel paths can be threefold off. The temperatures stand for a working chip, an accelerated test and the hottest step in making its wiring, at zero pressure. The current's force isn't calculated here. Lengths are in Å, volumes in Å³, charges in e and moments in μB. Bader charges are rough, and are left out where the program found their basins unstable. In r²SCAN the La interstitial rests at 0 K as La on Al's site and Al interstitial, which is 1.62 eV lower, and its barrier counts from there.", "search": {"about": "The potential tried the extra atom's hops, alone and in exchange with a neighbour. The defect could have at most two further misplaced atoms or empty sites, within about 5 Å. It sought no saddle over 7 eV. r²SCAN screened the likely hops by single points, and refined the lowest routes by climbing-image elastic bands.", "on the potential": {"forms": 14, "elastic bands": 720}, "in r²SCAN": {"single points": 30, "relaxations": 23, "elastic bands": 24}}, "effective formation energy of its lowest form, eV": {"r²SCAN": 4.25, "PBEsol": 4.24, "RPBE": 3.78, "spread": "0.47 eV, or 12% of their mean size"}, "binding energy of form 1 against its parts far apart (La on Al's site and Al interstitial), in eV, positive if bound": {"r²SCAN": 0.7, "PBEsol": 0.98, "RPBE": 0.81}, "supercell": [[8.1341, 8.1341, 8.1341], [-8.1341, 8.1341, 8.1341], [8.1341, -8.1341, 8.1341]], "perfect crystal, in r²SCAN": {"Al": {"mean Bader charge": -0.55, "mean Bader volume": 21.9}, "La": {"mean Bader charge": 1.1, "mean Bader volume": 23.54}}, "forms, with energies over each method's lowest": [{"form": 1, "energy, eV": {"r²SCAN": 0.0, "PBEsol": 0.0, "RPBE": 0.0}, "in r²SCAN": {"parts": [{"part": "La on Al's site", "neighbours": {"Al": "1 at 2.98, 3 at 3.08, 3 at 3.11", "La": "3 at 3.45, 3 at 3.58"}}, {"part": "Al interstitial", "neighbours": {"Al": "3 at 2.45", "La": "1 at 2.81, 1 at 2.98"}}], "the parts' distances from each other, from an antisite's lattice site": [3.09], "other atoms far off any site, with that distance": [["Al", 0.64], ["Al", 0.64], ["Al", 0.64], ["La", 0.62]], "structure": {"elements, in order": "Al64La33", "positions": [[0.9957, 3.1509, 3.1506], [3.1509, 0.9959, 3.151], [3.1505, 3.1508, 17.2641], [5.0911, 0.9962, 5.091], [5.0583, 2.9781, 7.1467], [7.1257, 1.0507, 7.1258], [-0.9877, 11.1123, 13.1926], [5.0579, -3.0085, 9.1488], [5.1145, -1.0087, 11.1509], [7.0884, -3.0157, 11.1991], [7.1045, -0.962, 9.1429], [9.1347, 1.0603, 9.1347], [9.1401, 3.0398, 11.1795], [11.1579, 1.0279, 11.1579], [3.0454, 11.1739, 17.2742], [13.1582, 1.0683, 13.1581], [4.9383, -4.9421, 7.0875], [6.9563, -6.5176, 6.9563], [-1.0467, 3.192, 13.0723], [0.9962, 5.0909, 5.0909], [1.0508, 7.1259, 7.1258], [2.9779, 5.0582, 7.1466], [11.1121, -0.9874, 13.1924], [1.0005, 1.0005, 9.1944], [1.0059, 3.0454, 11.1737], [3.0454, 1.0058, 11.1737], [3.0238, 3.0238, 9.162], [5.024, 5.0237, 9.2028], [4.9383, 7.0871, 11.3262], [7.0871, 4.9382, 11.3263], [6.9559, 6.9556, 9.7504], [5.1255, 1.0146, 13.1922], [5.1182, 3.0648, 15.2227], [7.1721, 1.0087, 15.2388], [7.1254, 3.0168, 13.2488], [9.1489, 5.058, 13.2597], [1.0087, -1.0296, 7.172], [3.0168, -3.0196, 7.1256], [3.0648, -1.0459, 5.1181], [-3.0086, 5.0582, 9.1488], [-3.016, 7.0883, 11.1991], [-1.0086, 5.1146, 11.151], [-0.962, 7.1045, 9.1429], [1.0602, 9.1347, 9.1347], [1.0277, 11.158, 11.158], [3.0395, 9.14, 11.1796], [11.1736, 3.0455, 17.2741], [1.0147, 5.1256, 13.1921], [1.0088, 7.1721, 15.2387], [3.065, 5.1184, 15.2226], [3.0168, 7.1255, 13.2487], [5.0578, 9.1488, 13.2598], [-3.0196, 3.0168, 7.1253], [-1.0296, 1.0086, 7.172], [-1.0456, 3.0649, 5.1183], [5.091, 5.091, 17.2644], [5.0583, 7.1468, 19.2464], [7.1464, 5.0584, 19.2463], [7.1256, 7.1258, 17.319], [1.0684, 13.1582, 13.1583], [-6.5171, 6.9561, 6.9563], [-4.9417, 4.9383, 7.087], [3.1924, -1.0472, 13.0724], [-0.7688, -0.7694, -0.7698], [4.0496, 4.0499, 4.0496], [5.7428, 5.7431, 5.7431], [8.0932, 4.2437, 8.0932], [2.071, -2.1145, 2.0708], [8.1384, 0.0036, 12.1812], [10.1762, 2.0334, 14.2382], [4.0129, -4.0229, 4.0128], [6.1103, -2.0165, 6.1104], [8.1185, -3.8744, 8.1184], [10.1382, -2.0339, 10.1382], [4.2444, 8.0927, 8.0928], [-2.1151, 2.0717, 2.0718], [4.0128, 4.0128, 12.2455], [6.1104, 6.1104, 14.2518], [-0.0164, -0.0161, 4.2598], [2.004, 2.0041, 6.1003], [8.1377, 4.0471, 16.2725], [2.0333, -2.0301, 10.1763], [4.047, 0.0042, 8.1377], [6.1039, 2.0419, 10.1675], [0.0036, 8.1384, 12.1812], [2.0333, 10.1763, 14.2381], [-4.0228, 4.0126, 4.0126], [-2.0164, 6.1103, 6.1104], [4.0471, 8.1377, 16.2725], [-2.0301, 2.0334, 10.1761], [0.0042, 4.047, 8.1378], [2.042, 6.1041, 10.1674], [-0.041, -0.0412, 12.3778], [2.0713, 2.0712, 14.1535], [-3.8741, 8.1185, 8.1183], [-2.0339, 10.1382, 10.1382], [0.9515, 0.9509, 0.952]]}}}, {"form": 2, "energy, eV": {"r²SCAN": 1.62, "PBEsol": 1.22, "RPBE": 1.63}, "in r²SCAN": {"parts": [{"part": "La interstitial", "neighbours": {"Al": "2 at 2.71, 2 at 3.18, 1 at 3.27", "La": "1 at 2.72, 1 at 2.81"}}], "other atoms far off any site, with that distance": [["Al", 0.8], ["Al", 0.8], ["La", 0.75]]}}, {"form": 3, "energy, eV": {"r²SCAN": 1.75, "PBEsol": 1.47, "RPBE": 1.75}, "in r²SCAN": {"parts": [{"part": "La interstitial", "neighbours": {"La": "1 at 2.70, 3 at 3.37", "Al": "3 at 2.74, 1 at 3.36"}}], "other atoms far off any site, with that distance": [["La", 0.86], ["Al", 0.75], ["Al", 0.75], ["Al", 0.75]]}}], "hops, with energies likewise": [{"hop": 1, "from form": 2, "to form": 2, "moves": ["La goes 1.06 Å along about ⟨101⟩"], "saddle, eV": {"r²SCAN": 1.74, "PBEsol": 1.36, "RPBE": 1.8}, "r²SCAN Vineyard prefactor from form 1, THz": 280.0}, {"hop": 2, "from form": 2, "to form": 2, "moves": ["La goes 1.28 Å, from off the sites to La's site", "La goes 1.28 Å, from La's site to off the sites"], "saddle, eV": {"r²SCAN": 1.77, "PBEsol": 1.41, "RPBE": 1.88}, "r²SCAN Vineyard prefactor from form 1, THz": 130.0, "note": "To within 0.15 Å, its saddle is also that of this hop in another orientation, and they share its rate in the diffusion."}, {"hop": 3, "from form": 2, "to form": 2, "moves": ["La goes 1.33 Å"], "saddle, eV": {"r²SCAN": 1.79, "PBEsol": 1.35, "RPBE": 1.75}, "r²SCAN Vineyard prefactor from form 1, THz": 180.0}, {"hop": 4, "from form": 3, "to form": 2, "moves": ["La goes 1.46 Å along about ⟨21-1⟩"], "saddle, eV": {"r²SCAN": 1.85, "PBEsol": 1.49, "RPBE": 1.81}, "r²SCAN Vineyard prefactor from form 1, THz": 160.0}, {"hop": 5, "from form": 3, "to form": 2, "moves": ["La goes 1.44 Å, from off the sites to La's site", "La goes 1.42 Å"], "saddle, eV": {"r²SCAN": 1.98, "PBEsol": 1.59, "RPBE": 1.95}, "r²SCAN Vineyard prefactor from form 1, THz": 330.0, "note": "To within 0.15 Å, its saddle is also that of hop 6, and they share its rate in the diffusion."}, {"hop": 6, "from form": 2, "to form": 2, "moves": ["La goes 1.92 Å, from La's site to off the sites", "La goes 1.92 Å, from off the sites to La's site"], "saddle, eV": {"r²SCAN": 1.98, "PBEsol": 1.59, "RPBE": 1.95}, "r²SCAN Vineyard prefactor from form 1, THz": 340.0, "note": "To within 0.15 Å, its saddle is also that of hop 5, and they share its rate in the diffusion."}], "directions": {"in any direction": {"the hops in one period of r²SCAN's route, each in some orientation and sense": [3, 2, 3, 1], "limiting hop": {"r²SCAN": 3, "PBEsol": 1, "RPBE": 1}, "migration barrier, eV": {"r²SCAN": 1.79, "PBEsol": 1.36, "RPBE": 1.8, "spread": "0.45 eV, or 27% of their mean size"}, "form 1 isn't on this route, whose barrier from its own lowest form is, in eV": {"r²SCAN": 0.17, "PBEsol": 0.18, "RPBE": 0.25}, "each method's limiting saddle over the plain La interstitial, eV": {"r²SCAN": 0.17, "PBEsol": 0.13, "RPBE": 0.17}, "activation energy, with its formation, eV": {"r²SCAN": 6.04, "PBEsol": 5.6, "RPBE": 5.59, "spread": "0.45 eV, or 8% of their mean size"}, "r²SCAN migration volume": -9.4, "rates": {"r²SCAN unstable mode, i THz": 1.2, "r²SCAN Vineyard prefactor from form 1, in the fixed cell, THz": 180.0, "modes too soft to be harmonic, which count as 1.0 THz, with a slightly unstable one negative": [0.9], "prefactor with thermal expansion, as used, THz": 29.0, "prefactor in a method with another limiting hop or lowest form, from r²SCAN's vibrations of those, with thermal expansion, as used, THz": {"PBEsol": 24.0, "RPBE": 24.0}, "log10 of the passages over one such saddle each way, per second, over the number of defects in the lowest form": {"100 °C": {"r²SCAN": -10.7, "PBEsol": -5.0, "RPBE": -11.0, "spread": 6.0}, "300 °C": {"r²SCAN": -2.2, "PBEsol": 1.4, "RPBE": -2.5, "spread": 3.9}, "400 °C": {"r²SCAN": 0.1, "PBEsol": 3.2, "RPBE": -0.1, "spread": 3.3}}}, "log10 of the defect's own diffusion coefficient at 300 °C, in cm²/s": {"r²SCAN": -17.5, "PBEsol": -14.1, "RPBE": -17.6}, "limiting saddle, in r²SCAN": {"moving atoms": [{"element": "La", "off the straight line": 0.09, "neighbours": {"Al": "1 at 2.71, 2 at 2.94, 2 at 3.33, 2 at 3.42", "La": "2 at 2.74"}, "Bader charge": 0.29, "Bader volume": 24.1}], "structure": {"elements, in order": "Al64La33", "positions": [[1.0123, 1.0213, 1.0168], [0.7888, 2.9655, 2.9834], [3.0354, 1.0157, 3.0083], [3.026, 2.9961, 17.1627], [5.1388, 1.1226, 5.099], [5.0177, 2.7845, 7.4308], [7.1475, 0.9562, 7.1869], [-0.4335, 10.601, 13.2179], [5.1012, -3.0677, 9.1509], [5.0831, -1.0345, 11.2234], [7.0736, -3.0466, 11.1966], [7.1098, -1.0338, 9.1726], [9.1604, 1.0279, 9.1605], [9.1608, 3.0681, 11.174], [11.1742, 1.0439, 11.186], [3.0521, 11.206, 17.3004], [13.1565, 1.1755, 13.1632], [5.0801, -5.0401, 7.1052], [7.2022, -6.8894, 7.1843], [-1.0115, 3.0786, 13.2062], [0.858, 5.1453, 5.1386], [0.9896, 7.1276, 7.1158], [3.0949, 5.071, 7.0805], [11.1277, -0.96, 13.218], [1.0221, 1.0113, 9.1509], [1.0127, 3.0186, 11.1914], [3.0387, 0.9937, 11.2125], [3.0288, 3.0093, 9.2008], [5.0929, 5.0857, 9.16], [5.0937, 7.1054, 11.209], [7.1337, 5.0784, 11.1974], [7.1716, 7.1418, 9.2733], [5.0726, 1.0, 13.2318], [5.0893, 3.034, 15.2386], [7.0996, 1.0069, 15.262], [7.116, 3.0517, 13.2179], [9.1677, 5.095, 13.2041], [1.0398, -1.0052, 7.0893], [3.068, -3.0496, 7.0785], [3.0813, -0.9767, 5.0715], [-3.0401, 5.0736, 9.1509], [-3.0457, 7.1451, 11.1799], [-1.0314, 5.0388, 11.1538], [-1.0384, 7.1155, 9.1355], [1.0055, 9.1414, 9.1413], [1.0772, 11.1542, 11.1149], [3.0766, 9.1168, 11.1989], [11.2014, 3.0579, 17.2634], [1.0467, 5.0372, 13.2175], [1.0509, 7.091, 15.2372], [3.0623, 5.074, 15.227], [3.0957, 7.072, 13.218], [5.1304, 9.1211, 13.2185], [-3.0053, 3.065, 7.148], [-0.9851, 1.0208, 7.1104], [-1.045, 3.0451, 5.0956], [5.0821, 5.0748, 17.2761], [5.0965, 7.0728, 19.3555], [7.3833, 5.1499, 19.005], [7.1584, 7.1389, 17.2352], [0.9109, 13.1629, 13.2028], [-7.1163, 7.1324, 7.1595], [-5.1116, 5.0793, 7.1219], [3.0102, -1.0478, 13.2304], [3.4122, 4.185, 3.7152], [5.9827, 6.7556, 6.4527], [8.0952, 4.071, 8.0982], [2.0435, -2.0301, 2.0243], [8.1084, 0.02, 12.2038], [10.1476, 2.0593, 14.2321], [4.0656, -4.0133, 4.0494], [6.1152, -1.9999, 6.0826], [8.1635, -4.0266, 8.1565], [10.1104, -1.9751, 10.1111], [4.0085, 8.1916, 8.1908], [-2.0741, 2.0042, 2.0112], [4.0814, 4.0519, 12.1896], [6.1158, 6.0863, 14.2464], [0.0355, 0.0012, 4.0885], [2.0943, 2.0779, 6.072], [8.1844, 4.0275, 16.182], [2.1237, -2.0121, 10.1184], [4.0456, -0.0901, 8.1835], [6.1401, 1.9833, 10.254], [0.0956, 7.9418, 12.1101], [2.2258, 10.0721, 14.3259], [-4.1008, 4.0525, 4.0851], [-2.0873, 6.1021, 6.1183], [4.0899, 8.1293, 16.2763], [-2.0274, 2.0216, 10.1484], [0.012, 4.061, 8.1534], [2.0384, 6.0778, 10.1596], [-0.0445, -0.0608, 12.2299], [2.0324, 1.9981, 14.2133], [-4.0706, 8.1242, 8.1434], [-2.0375, 10.2065, 10.2036], [5.7812, 4.3867, 5.0838]]}}}}, "for reference, copper's vacancy, calculated alike": {"migration barrier, eV": {"r²SCAN": 0.81, "PBEsol": 0.82, "RPBE": 0.69}, "activation energy, with its formation, eV": {"r²SCAN": 1.96, "PBEsol": 2.07, "RPBE": 1.68}}, "doubts": ["Some of these results are doubtful; see the notes after them."], "notes_on_the_results": {"doubts": ["The potential's search left paths untried or unsettled that might be lower."]}, "run_times": ["r²SCAN relaxation of the crystal, and its stresses in each functional, in our DFT code (6 atoms): 45 s on 16 vCPUs (AMD EPYC).", "r²SCAN relaxation in our DFT code (96 atoms): 11 s on 16 vCPUs (AMD EPYC).", "r²SCAN single point, with a search for lower electronic states, in our DFT code (96 atoms): 13 s on one H200.", "PBEsol single point, with a search for lower electronic states, in our DFT code (96 atoms): 10 s on one H200.", "RPBE single point, with a search for lower electronic states, in our DFT code (96 atoms): 15 s on one H200.", "r²SCAN vibrations in our DFT code, 2 runs (96 atoms): 12 to 13 s each on one H200.", "search for forms and paths on a learned potential (97 atoms): 6,236 s on 16 vCPUs (Intel Xeon).", "r²SCAN single points on proposed structures in our DFT code, 5 runs (97 atoms): 12 s each on one H200.", "r²SCAN relaxation in our DFT code, 16 runs (97 atoms): 8 to 16 s each on one H200.", "r²SCAN climbing-image elastic band in our DFT code, 14 runs (97 atoms): 16 to 36 s each on one H200.", "r²SCAN climbing-image elastic band in our DFT code (97 atoms): 1,060 s on 16 vCPUs (Intel Xeon).", "r²SCAN climbing-image elastic band in our DFT code, 9 runs (97 atoms): 18 to 39 s each on one H100.", "r²SCAN relaxation in our DFT code, 7 runs (97 atoms): 10 to 14 s each on one H100.", "r²SCAN single point, with a search for lower electronic states, in our DFT code, 9 runs (97 atoms): 14 to 21 s each on one H100.", "PBEsol single point, with a search for lower electronic states, in our DFT code, 9 runs (97 atoms): 11 to 18 s each on one H100.", "RPBE single point, with a search for lower electronic states, in our DFT code, 9 runs (97 atoms): 11 to 18 s each on one H100.", "r²SCAN vibrations, for some of the atoms, in our DFT code, 6 runs (97 atoms): 75 to 90 s each on one H100."]}